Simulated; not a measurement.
{"series": "Thermal ALD on NiAl(100) from Ni(EtCp)2", "what_changes": "the co-reactant", "about": "These values are gathered from the members' own records, and the series may have further members that aren't given here. A pair of members is compared in the methods that have both. The methods disagree on it if two put it in opposite orders, each by more than any stated margin, and it's otherwise too close to tell if one is within that margin. Signs are counted likewise. A percentage is null where the mean size is within the margin. Agreement between methods doesn't show that they're right.", "quantities": [{"quantity": "the width of the film's window of self-limited growth up to 400 °C, in K (25 for each temperature in it)", "methods_and_checks": ["Our own mean-field simulations of thermal ALD on one face of the film, every 25 °C from 50 to 650 °C, with rate constants from plane-wave DFT: rev-vdW-DF2's structures and vibrations, and each functional's single points. Doses are 10 Pa of the precursor for 2 s and 100 Pa of each co-reactant for 10 s. optB88-vdW is close kin to rev-vdW-DF2, and RPBE has no dispersion, which can give a molecule a false barrier to landing. The model has only the film's own surface and buries free carbon only where a quantity says so, so it can miss the decomposition that ends a real window. It assumes that by-products never return, so that an uphill cycle can run, that a dose of Si or B limits itself, and that just one layer of a compound film can react in a cycle, and mixes freely. It also assumes that H and a co-reactant's own species don't crowd the precursor's, though in DFT's layers they do. Many windows rest on that, so a note gives rev-vdW-DF2's value with shared crowding where it differs. Each cycle has its own list of steps, whose choice can change a carbon-bearing precursor's growth hundreds of times, and decide whether there is any. A full layer can jam, since a step's products need their whole size in it, which can give a false lack of growth. Growth can be very sensitive to those sizes: making one residue 7% smaller cut one cycle's a hundredfold, and giving fragments that differ only in H their own sizes, in place of one, moved some onsets by over 200 K, in several functionals alike. Growth counts as the film's where it's near its composition, the precursor doesn't go on depositing with its residues, and no one foreign solid stays favoured, with over one atom a nm² of its foreign elements on the face, through all the doses (in unlimited growth, the precursor's) of the last cycle, or of most of the last ones where they swing. One usually is after some dose, so a real film may be impure. Growth doesn't count as self-limited where a longer dose of the precursor, or of a co-reactant with Al or Zn, was found to raise the deposit steeply, to several layers. All four functionals put every checked deposition from a halide, a carbonyl or RuO4 too far uphill, by about half of its enthalpy's mean size, so a lack of growth, or etching, may be false even where they agree. This model missed our pass mark against published processes (70% of each outcome right, and temperatures within 50 K, better than guessing their median and 75% in order). So did an earlier version, whose cases guided its changes. It ran at its own doses, on flat faces, and is fitted to no case, but wasn't built blind to any. Growth counted, self-limited or not, at any temperature that the paper tried, unless one foreign solid stayed favoured. The figures are rev-vdW-DF2's. Its new cases are too few for a pass. Of 6 processes that grew the metal, it grew it in 3, but all of those are just old cases with one more dose. In 6 that grew an oxide or a nitride, it grew no metal, but nothing else either. For 7 precursors, its temperatures of decomposition were a mean 219 K from the published ones (42% of the absolute temperature; +162 K with its sign), or 120 K (23%; +40 K) if their carbon can become graphite, against 85 K for guessing their median. Many of the published ones are only upper bounds, and one is disputed. On the old cases, which are no test of the changes, it grew the metal in 19 of the 24 that did (RPBE in 4, and rev-vdW-DF2 in 2 if every adsorbate crowds every other), and wrongly in 3 of the 11 that didn't. It was off by 78 K (16%; +58 K) in 18 lowest reported temperatures of growth, against 47 K for guessing, and by 267 K (50%; +255 K) in 8 of decomposition, or 126 K (24%; +37 K) with graphite, against 86 K. Temperatures outside 50 to 650 °C count as those ends, and without graphite 9 of the 15 precursors didn't decompose below 650 °C. Most of the processes that grew the metal burn the ligands of Ru, Rh or Ir, and none confirms the model's growth from a chloride, or of a silicide or an aluminide. The model also missed our pass mark on published processes for Co, Cu, Ni, Pt, W and four nitrides, with no silicide or aluminide among them. They were listed beforehand, but the model was then changed after runs on closely related cycles, and a few weren't calculated. In rev-vdW-DF2 it grew the metal in 13 of 15 that did (7 if every adsorbate crowds every other, and 4 in RPBE), though two of those were only a Cu precursor's own decomposition. The count stayed at 13 until more of nitrogen's steps were added, which made it 14, but that came after these results had been seen, so the gain is no test. It grew the metal in just 2 of 12 more that had been set aside as poorer tests. It grew a conducting nitride in 2 of 10 that did, and only from 450 °C. Of 28 that gave an oxide, another nitride or nothing, it wrongly grew the conductor in 11 (4 with that crowding), and nothing in 14. With O₂ or O₃ as the only co-reactant, all 12 processes of Co, Cu, Ni and W really gave oxides, but it gave the metal in 7. It was off by a mean 122 K (23% of the absolute temperature; +89 K with its sign) in 11 lowest reported temperatures of growth, most of all on the nitrides, against 79 K for guessing their median. In 11 temperatures of decomposition, many only bounds and none on Cu or Ni, it was off by 264 K (51%; +264 K), or 135 K (26%; +84 K) with graphite, against 66 K. Those figures count as 650 °C the 2 that didn't grow below that, and the 7 that didn't decompose (1 with graphite)."], "members": [{"member": "Al(C2H5)3", "note": "The precursor's carbon has no sink in the model's main runs, so any that stays shuts the face, and limits the growth by assumption. A lack of deposition by the precursor alone, or a window's upper end, is therefore no sign that it's stable. In the other limit, if its carbon can also become graphite with no barrier, which may be too easy, the precursor alone first goes on depositing at 400 °C in rev-vdW-DF2. Only bare C atoms and chains become graphite, so any other fragments can jam the face, and delay that by over 100 K.", "rev-vdW-DF2": 0.0, "r²SCAN+rVV10": 0.0, "optB88-vdW": 0.0, "RPBE": 0.0}, {"member": "Al(CH3)2Cl and then H2", "note": "The precursor's carbon has no sink in the model's main runs, so any that stays shuts the face, and limits the growth by assumption. A lack of deposition by the precursor alone, or a window's upper end, is therefore no sign that it's stable. In the other limit, if its carbon can also become graphite with no barrier, which may be too easy, the precursor alone first goes on depositing at 400 °C in rev-vdW-DF2. Only bare C atoms and chains become graphite, so any other fragments can jam the face, and delay that by over 100 K.", "rev-vdW-DF2": 0.0, "r²SCAN+rVV10": 0.0, "optB88-vdW": 0.0, "RPBE": 0.0}, {"member": "Al(CH3)3", "note": "The precursor's carbon has no sink in the model's main runs, so any that stays shuts the face, and limits the growth by assumption. A lack of deposition by the precursor alone, or a window's upper end, is therefore no sign that it's stable. In the other limit, if its carbon can also become graphite with no barrier, which may be too easy, the precursor alone first goes on depositing at 400 °C in rev-vdW-DF2. Only bare C atoms and chains become graphite, so any other fragments can jam the face, and delay that by over 100 K. Near or below the simulated amounts of C*, DFT's layers rebuild the face or react, so their saturation is unsure, and a real face may go on reacting.", "rev-vdW-DF2": 0.0, "r²SCAN+rVV10": 0.0, "optB88-vdW": 0.0, "RPBE": 0.0}, {"member": "Al(CH3)3 and then H2", "note": "The precursor's carbon has no sink in the model's main runs, so any that stays shuts the face, and limits the growth by assumption. A lack of deposition by the precursor alone, or a window's upper end, is therefore no sign that it's stable. In the other limit, if its carbon can also become graphite with no barrier, which may be too easy, the precursor alone first goes on depositing at 400 °C in rev-vdW-DF2. Only bare C atoms and chains become graphite, so any other fragments can jam the face, and delay that by over 100 K.", "rev-vdW-DF2": 0.0, "r²SCAN+rVV10": 0.0, "optB88-vdW": 0.0, "RPBE": 0.0}, {"member": "Al(CH3CH(CH2)CH3)3", "note": "The precursor's carbon has no sink in the model's main runs, so any that stays shuts the face, and limits the growth by assumption. A lack of deposition by the precursor alone, or a window's upper end, is therefore no sign that it's stable. In the other limit, if its carbon can also become graphite with no barrier, which may be too easy, the precursor alone first goes on depositing at 400 °C in rev-vdW-DF2. Only bare C atoms and chains become graphite, so any other fragments can jam the face, and delay that by over 100 K.", "rev-vdW-DF2": 0.0, "r²SCAN+rVV10": 0.0, "optB88-vdW": 0.0, "RPBE": 0.0}, {"member": "Al(N(CH3)2)3 and then H2", "note": "The precursor's carbon has no sink in the model's main runs, so any that stays shuts the face, and limits the growth by assumption. A lack of deposition by the precursor alone, or a window's upper end, is therefore no sign that it's stable. In the other limit, if its carbon can also become graphite with no barrier, which may be too easy, the precursor alone first goes on depositing at 400 °C in rev-vdW-DF2. Only bare C atoms and chains become graphite, so any other fragments can jam the face, and delay that by over 100 K.", "rev-vdW-DF2": 0.0, "r²SCAN+rVV10": 0.0, "optB88-vdW": 0.0, "RPBE": 0.0}, {"member": "AlCl3 and then H2", "note": "The precursor's carbon has no sink in the model's main runs, so any that stays shuts the face, and limits the growth by assumption. A lack of deposition by the precursor alone, or a window's upper end, is therefore no sign that it's stable. In the other limit, if its carbon can also become graphite with no barrier, which may be too easy, the precursor alone first goes on depositing at 400 °C in rev-vdW-DF2. Only bare C atoms and chains become graphite, so any other fragments can jam the face, and delay that by over 100 K.", "rev-vdW-DF2": 0.0, "r²SCAN+rVV10": 0.0, "optB88-vdW": 0.0, "RPBE": 0.0}, {"member": "AlH(CH3)2", "note": "The precursor's carbon has no sink in the model's main runs, so any that stays shuts the face, and limits the growth by assumption. A lack of deposition by the precursor alone, or a window's upper end, is therefore no sign that it's stable. In the other limit, if its carbon can also become graphite with no barrier, which may be too easy, the precursor alone first goes on depositing at 400 °C in rev-vdW-DF2. Only bare C atoms and chains become graphite, so any other fragments can jam the face, and delay that by over 100 K. Near or below the simulated amounts of C*, DFT's layers rebuild the face or react, so their saturation is unsure, and a real face may go on reacting.", "rev-vdW-DF2": 0.0, "r²SCAN+rVV10": 0.0, "optB88-vdW": 0.0, "RPBE": 0.0}, {"member": "AlH3(N(CH3)3)", "note": "The precursor's carbon has no sink in the model's main runs, so any that stays shuts the face, and limits the growth by assumption. A lack of deposition by the precursor alone, or a window's upper end, is therefore no sign that it's stable. In the other limit, if its carbon can also become graphite with no barrier, which may be too easy, the precursor alone first goes on depositing at 400 °C in rev-vdW-DF2. Only bare C atoms and chains become graphite, so any other fragments can jam the face, and delay that by over 100 K.", "rev-vdW-DF2": 0.0, "r²SCAN+rVV10": 0.0, "optB88-vdW": 0.0, "RPBE": 0.0}, {"member": "AlI3 and then H2", "note": "The precursor's carbon has no sink in the model's main runs, so any that stays shuts the face, and limits the growth by assumption. A lack of deposition by the precursor alone, or a window's upper end, is therefore no sign that it's stable. In the other limit, if its carbon can also become graphite with no barrier, which may be too easy, the precursor alone first goes on depositing at 400 °C in rev-vdW-DF2. Only bare C atoms and chains become graphite, so any other fragments can jam the face, and delay that by over 100 K.", "rev-vdW-DF2": 0.0, "r²SCAN+rVV10": 0.0, "optB88-vdW": 0.0, "RPBE": 0.0}], "agreement": {"margin": 25.0, "all methods but RPBE": {"on_each_member's_sign": {"agree": 0, "disagree": 0, "too_close_to_tell": 10}, "on_each_pair's_order": {"agree": 0, "disagree": 0, "too_close_to_tell": 45}}, "all methods": {"on_each_member's_sign": {"agree": 0, "disagree": 0, "too_close_to_tell": 10}, "on_each_pair's_order": {"agree": 0, "disagree": 0, "too_close_to_tell": 45}}, "r²SCAN+rVV10 against rev-vdW-DF2": {"on_each_member's_sign": {"agree": 0, "disagree": 0, "too_close_to_tell": 10}, "on_each_pair's_order": {"agree": 0, "disagree": 0, "too_close_to_tell": 45}, "mean_difference": 0.0, "mean_absolute_difference_as_percent_of_the_mean_size": null, "mean_absolute_difference_in_changes_between_members_as_percent_of_their_mean_size": null}, "optB88-vdW against rev-vdW-DF2": {"on_each_member's_sign": {"agree": 0, "disagree": 0, "too_close_to_tell": 10}, "on_each_pair's_order": {"agree": 0, "disagree": 0, "too_close_to_tell": 45}, "mean_difference": 0.0, "mean_absolute_difference_as_percent_of_the_mean_size": null, "mean_absolute_difference_in_changes_between_members_as_percent_of_their_mean_size": null}, "RPBE against rev-vdW-DF2": {"on_each_member's_sign": {"agree": 0, "disagree": 0, "too_close_to_tell": 10}, "on_each_pair's_order": {"agree": 0, "disagree": 0, "too_close_to_tell": 45}, "mean_difference": 0.0, "mean_absolute_difference_as_percent_of_the_mean_size": null, "mean_absolute_difference_in_changes_between_members_as_percent_of_their_mean_size": null}}}]}